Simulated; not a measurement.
{"film": "amorphous In–Ga–Zn oxide (In:Ga:Zn = 10:1:1)", "defect": "one H in an oxygen vacancy", "series": "Single H atoms in oxygen vacancies in amorphous In–Ga–Zn oxide (In:Ga:Zn = 10:1:1), from site to site", "method": "Plane-wave PAW DFT in our DFT code, at the one k-point (¼, ¼, ¼) and at the film's own fixed lattice. r²SCAN found the structures, with the middle of a smooth cutoff at 330 eV in the searches and then at 540 eV. HSE06, DD-PBE0 and HISS are single points at those structures, at 510 eV. DD-PBE0 has 1/ε∞ = 0.25 of exact exchange, by the film's calculated ε∞, and HISS is a double range-separated hybrid. An even number of electrons was relaxed without spin, and then tested for a lower magnetic state in r²SCAN, but in the hybrids only at saddles with a narrow gap. \"HSE06, relaxed\" is no single point, but has each structure converged again in HSE06. At each charge DFT relaxed starting structures about the site, and for a full shell that stayed there a learned potential proposed more. The lowest form at the site was taken, which needn't be the lowest in the cell. Where hops were searched, it then settled, step by step, into any lower minimum that it reaches with its electrons kept, either over less than 0.2 eV or, if that minimum is no hop away, by a way no higher than its lowest hop. Values are for the settled form unless they say otherwise. Only forms with the H on metal were searched, and a hydroxyl beside trapped electrons may lie lower. Further electrons count as the defect's if a metal within 4.2 Å of the H has a good share of them, so their trap may be a new bond beside it. Some starts at −1 moved metals or an O by 1 to 3 Å to make room for one, and how fast such a form arises is unknown. The learned potential followed up only the first round of those starts, and only where that gave a new or lower form. A hop moves an O or H by over 1.5 Å to another site, or changes what an H is bonded to. It keeps any trapped electrons at every minimum and saddle on its way, and in r²SCAN has a barrier back of at least 0.15 eV. Its barrier is r²SCAN's highest saddle over the start, with no zero-point energy or correction for images. Where it has several, those within 0.1 eV of that one were tested too, and some lower ones, as where its prefactor is large. Its rate adds the waiting time over any of them that lengthens the wait by a quarter or more in some method. An untested one may still be the slowest. A rate is along that one way, and counts no time in any minimum but the start. A hop's end may fall further. A single hop may be undone, so these aren't the activation energies of diffusion. Climbing-image nudged elastic bands (NEBs) ran towards the likeliest neighbouring minima. A saddle was sought at each hump, and any that converged was relaxed down both sides, until saddles, or NEBs with no hump, joined the two ends, or a few rounds had run. The lowest hops found are given, with each sort of end in turn. Rates are from harmonic transition-state theory with quantum modes and no thermal expansion, times Skodje and Truhlar's tunnelling factor for a parabolic barrier. A prefactor is one saddle's rate divided by exp(−barrier/kT), so it includes the zero-point energy, which the barrier leaves out. Every method's rate has r²SCAN's prefactor, in which any other mode within 15 cm⁻¹ of zero counts as 15. The modes are the whole cell's, at the lower cutoff. Structures and charges are r²SCAN's. In, Ga and Zn count as bonded to O within 2.65, 2.35 and 2.5 Å, and to H within 2.45, 2.2 and 2.25. A bond to O is broken or made if it passes that by 0.15 Å on both sides. Coordinates are in Å from the O, the vacant site, the H or the middle of two H.", "film's_making": "The film is modelled by 7 cubic, periodic and stoichiometric cells of 177 atoms, with no surface and no hydrogen of their own. A learned potential cooled each from a melt, at 30 K/ps from 1,900 to 700 K, at no pressure. Most compositions were cooled more slowly, but those like this one then tend to crystallise. 1 more of this film's cells was dropped for beginning to crystallise. r²SCAN relaxed the cells to zero pressure, though a cube keeps a shear stress of about 1 GPa, and aged them: it put a vacancy (neutral, and +2) or a proton at each O, or a hydride beside each metal atom, relaxed, undid that and relaxed again, and kept any form that was over 0.04 eV lower with no O–O or metal–metal bond. A wider search can still find lower ones. A sputtered or ALD film isn't made so, and its structure may differ.", "known_errors": "At 34 sites r²SCAN's search was repeated with twice the effort and another seed. Of their 50 lowest barriers, 37 stayed within 0.05 eV. The rest moved by a median of 24%, and three several-fold, mostly as the defect began in another form. At the full cutoff and with opposite finite differences, 12 hops' r²SCAN prefactors moved by 0.08 of a decade (root mean square; 20%), but the harmonic approximation itself wasn't tested. Converged again in cells eight times as large, in r²SCAN at the lower cutoff, 61 barriers moved by 0.10 eV (root mean square; 12% of their mean), and most where the defect rearranges the film widely. Nine more had saddles whose filled level lay over r²SCAN's conduction edge or within 0.3 eV of it, and at least four of those ionised. Even with their electrons kept at the defect, the nine fell by 25% on average (17% in HSE06 at those structures), and two by over 75%. At the same structures, 31 r²SCAN barriers differed in VASP by 0.05 eV (root mean square; 6%). Against the RPA at the same structures, 36 barriers of defects with H were on average 12% lower in r²SCAN, and 7 to 8% in HSE06 and DD-PBE0, while HISS's scattered by 12%. For 24 of bare vacancies, the root mean square difference was 5% in HSE06 and DD-PBE0, 10% in r²SCAN and 14% in HISS.", "lab_check": "We found no measured barrier or rate that is known to be this defect's, so these values are unchecked. Models of films' anneals and transistors' drift that were built on like calculations have missed their tests against measurements.", "cell": {"atoms": "In60 Ga6 Zn6 O105", "side_Å": 13.31, "film's_density_g/cm³": 6.57}, "site": "cell 2, site 94 (In3), an O that was chosen at random, apart from its cell's others", "charges": [{"charge": "+1", "start": {"vacant_O_site_in_the_perfect_film": {"its_metals_(and_how_many_O_each_has)": "In at 2.07 Å (5 O), In at 2.10 Å (6 O), In at 2.16 Å (6 O)", "Bader_charge_e": -1.28, "electron's_potential_energy_over_the_mean_at_O_eV": 0.43}, "hydrogen_is": "H on metal", "hydrogen": [{"nearest_O_Å": 2.782, "its_metals": "In at 1.90 Å (4 O), In at 2.12 Å (5 O)", "Bader_charge_e": -0.47}]}, "search": "36 relaxations at neighbouring places, 22 NEBs and 29 saddles", "ionising": "It can give electrons to the conduction band, as it becomes a hydroxyl. In r²SCAN the lowest such way found has its top 1.43 eV over the start. That is only an upper bound, and has no rate, since the band lies well over its true edge at this k-point.", "hops": [{"hop": "from H on metal to a hydroxyl", "saddles_on_the_way": 1, "H_moves_Å": [2.93], "film's_change": {"furthest_move": "In by 0.31 Å"}, "saddle": {"its_unstable_mode_moves_most": "H", "hydrogen": [{"nearest_O_Å": 1.442, "next_O_Å": 2.88, "between_those_O_Å": 3.5, "nearest_O's_metals": "In at 2.17 Å (5 O), In at 2.17 Å (6 O), In at 2.24 Å (5 O)", "its_metals": "In at 1.90 Å (4 O), In at 2.15 Å (5 O)", "Bader_charge_e": -0.07}], "atoms_within_3.5_Å_of_the_moving_H_xyz": "H 0.00 0.00 0.00; O -0.57 -0.68 -1.13; In 0.57 1.52 0.98; In 0.17 -2.10 0.45; In -2.17 0.77 -1.25; O -1.53 2.44 0.14; O 0.98 2.74 -0.83; O 2.27 -2.01 0.29; O 1.69 0.05 -2.63; O 2.74 1.33 1.02; O -2.09 -2.44 0.52; In 0.28 -1.55 -2.92; O -3.33 0.45 0.54", "imaginary_wavenumber_cm⁻¹": 1115}, "end": {"hydrogen_is": "a hydroxyl", "hydrogen": [{"nearest_O_Å": 0.982, "next_O_Å": 1.81, "between_those_O_Å": 2.6, "nearest_O's_metals": "In at 2.22 Å (6 O), In at 2.26 Å (6 O), In at 2.36 Å (5 O)", "Bader_charge_e": 0.58}], "trapped_electrons": {"of_the_highest_filled_level": "In with 4 O has 24% (and gains 0.71 e), In with 5 O has 13% (and gains 0.37 e)", "closest_of_those_metals": "In–In at 3.22 Å, against 3.58 in the perfect film"}}, "end_over_the_start_eV": {"r²SCAN": -0.09, "HSE06": -0.14, "DD-PBE0": -0.13, "HISS": 0.05, "HSE06, relaxed": -0.13}, "barrier_eV": {"r²SCAN": 1.1, "HSE06": 1.15, "DD-PBE0": 1.16, "HISS": 1.34, "HSE06, relaxed": 1.15}, "barrier's_range_across_methods": {"eV": 0.23, "percent_of_their_mean": 20}, "zero-point_change_eV": -0.05, "rates": {"100 °C": {"prefactor_THz": 42.0, "log10_of_the_rate_per_second": {"r²SCAN": -1.3, "HSE06": -1.8, "DD-PBE0": -2.0, "HISS": -4.4, "HSE06, relaxed": -1.9}, "range_in_decades": 3.1, "H's_rate_over_D's": 2.6}, "250 °C": {"prefactor_THz": 21.0, "log10_of_the_rate_per_second": {"r²SCAN": 2.7, "HSE06": 2.3, "DD-PBE0": 2.2, "HISS": 0.5, "HSE06, relaxed": 2.2}, "range_in_decades": 2.2, "H's_rate_over_D's": 1.8}, "400 °C": {"prefactor_THz": 16.0, "log10_of_the_rate_per_second": {"r²SCAN": 4.9, "HSE06": 4.6, "DD-PBE0": 4.5, "HISS": 3.2, "HSE06, relaxed": 4.6}, "range_in_decades": 1.7, "H's_rate_over_D's": 1.6}}}, {"hop": "from H on metal to a hydroxyl", "saddles_on_the_way": 1, "H_moves_Å": [2.75], "film's_change": {"furthest_move": "In by 0.30 Å"}, "saddle": {"its_unstable_mode_moves_most": "H", "hydrogen": [{"nearest_O_Å": 1.47, "its_metals": "In at 2.05 Å (4 O), In at 2.29 Å (5 O)", "Bader_charge_e": -0.09}], "atoms_within_3.5_Å_of_the_moving_H_xyz": "H 0.00 0.00 0.00; O 1.00 -0.58 0.91; In -0.56 1.62 -1.12; In -0.80 -1.23 1.75; O 1.67 1.51 -1.19; In 2.40 -0.46 -0.77; In -0.96 -1.80 -1.67; O 1.15 -1.84 -1.88; O -0.90 2.81 0.63; O -1.05 -2.84 0.23; O -0.82 0.33 3.15; O 1.71 1.79 2.23; In -0.42 2.24 2.55", "imaginary_wavenumber_cm⁻¹": 1304}, "end": {"hydrogen_is": "a hydroxyl", "hydrogen": [{"nearest_O_Å": 0.982, "next_O_Å": 1.82, "between_those_O_Å": 2.62, "nearest_O's_metals": "In at 2.18 Å (5 O), In at 2.27 Å (6 O), In at 2.28 Å (6 O)", "Bader_charge_e": 0.58}], "trapped_electrons": {"of_the_highest_filled_level": "In with 4 O has 23% (and gains 0.69 e), In with 5 O has 10% (and gains 0.31 e)", "closest_of_those_metals": "In–In at 3.21 Å, against 3.58 in the perfect film"}}, "end_over_the_start_eV": {"r²SCAN": -0.1, "HSE06": -0.17, "DD-PBE0": -0.15, "HISS": 0.02, "HSE06, relaxed": -0.17}, "barrier_eV": {"r²SCAN": 1.27, "HSE06": 1.34, "DD-PBE0": 1.36, "HISS": 1.6, "HSE06, relaxed": 1.34}, "barrier's_range_across_methods": {"eV": 0.33, "percent_of_their_mean": 24}, "zero-point_change_eV": -0.06, "rates": {"100 °C": {"prefactor_THz": 220.0, "log10_of_the_rate_per_second": {"r²SCAN": -2.9, "HSE06": -3.8, "DD-PBE0": -4.0, "HISS": -7.3, "HSE06, relaxed": -3.7}, "range_in_decades": 4.4, "H's_rate_over_D's": 3.6}, "250 °C": {"prefactor_THz": 76.0, "log10_of_the_rate_per_second": {"r²SCAN": 1.6, "HSE06": 1.0, "DD-PBE0": 0.8, "HISS": -1.5, "HSE06, relaxed": 1.0}, "range_in_decades": 3.2, "H's_rate_over_D's": 2.0}, "400 °C": {"prefactor_THz": 53.0, "log10_of_the_rate_per_second": {"r²SCAN": 4.2, "HSE06": 3.7, "DD-PBE0": 3.6, "HISS": 1.7, "HSE06, relaxed": 3.7}, "range_in_decades": 2.5, "H's_rate_over_D's": 1.7}}}, {"hop": "H moves among the metals", "saddles_on_the_way": 1, "H_moves_Å": [3.69], "film's_change": {"furthest_move": "In by 0.59 Å", "move_over_0.5_Å": "1 In", "bonds_made": "2 In–O"}, "saddle": {"its_unstable_mode_moves_most": "H", "hydrogen": [{"nearest_O_Å": 2.454, "its_metals": "In at 2.37 Å (5 O)", "Bader_charge_e": -0.47}], "atoms_within_3.5_Å_of_the_moving_H_xyz": "H 0.00 0.00 0.00; In -1.49 -0.71 1.69; O 0.39 -1.65 1.77; O -1.41 0.95 -2.20; In -2.00 -1.00 -1.70; In 2.34 -0.94 1.29; O -1.96 -2.06 0.17; O -0.09 -2.03 -2.06; O -0.71 2.96 0.27; O -1.43 1.15 2.46; In -0.01 -3.08 -0.08; Ga -1.03 2.57 -1.47; O 2.11 -2.58 -0.22; In 2.15 -1.65 -2.12", "imaginary_wavenumber_cm⁻¹": 584}, "end": {"hydrogen_is": "H on metal", "hydrogen": [{"nearest_O_Å": 2.418, "its_metals": "In at 1.93 Å (5 O), In at 1.96 Å (5 O)", "Bader_charge_e": -0.47}]}, "end_over_the_start_eV": {"r²SCAN": 1.66, "HSE06": 1.67, "DD-PBE0": 1.68, "HISS": 1.73, "HSE06, relaxed": 1.68}, "barrier_eV": {"r²SCAN": 2.27, "HSE06": 2.36, "DD-PBE0": 2.36, "HISS": 2.56, "HSE06, relaxed": 2.35}, "barrier's_range_across_methods": {"eV": 0.29, "percent_of_their_mean": 12}, "zero-point_change_eV": -0.09, "rates": {"100 °C": {"prefactor_THz": 920.0, "log10_of_the_rate_per_second": {"r²SCAN": -15.7, "HSE06": -16.9, "DD-PBE0": -17.0, "HISS": -19.5, "HSE06, relaxed": -16.8}, "range_in_decades": 3.9, "H's_rate_over_D's": 2.2}, "250 °C": {"prefactor_THz": 560.0, "log10_of_the_rate_per_second": {"r²SCAN": -7.1, "HSE06": -7.9, "DD-PBE0": -8.0, "HISS": -9.9, "HSE06, relaxed": -7.9}, "range_in_decades": 2.8, "H's_rate_over_D's": 1.8}, "400 °C": {"prefactor_THz": 450.0, "log10_of_the_rate_per_second": {"r²SCAN": -2.3, "HSE06": -3.0, "DD-PBE0": -3.0, "HISS": -4.5, "HSE06, relaxed": -3.0}, "range_in_decades": 2.2, "H's_rate_over_D's": 1.6}}}]}], "note_on_the_runs": "A run of rough relaxations has up to four, with the time of all and the steps of the longest.", "run_times": ["rough r²SCAN relaxations of a search, in our DFT code, 9 runs (177 atoms): 335 to 671 s each on 8 vCPUs (AMD EPYC).", "rough r²SCAN bands, with their saddles and descents, in our DFT code, 22 runs (177 atoms): 502 to 2,373 s each on 8 vCPUs (AMD EPYC, Intel Xeon).", "r²SCAN saddle search and single point, in our DFT code, 4 runs (177 atoms): 346 to 690 s each on 8 vCPUs (AMD EPYC).", "single points in HSE06, DD-PBE0, HISS, with the search for lower states, in our DFT code, 6 runs (177 atoms): 39 to 104 s each on one H200.", "HSE06 saddle search and single point, in our DFT code, 3 runs (177 atoms): 31 to 39 s each on one H200.", "r²SCAN relaxation and single point, in our DFT code, 3 runs (177 atoms): 271 to 312 s each on 8 vCPUs (AMD EPYC).", "HSE06 relaxation and single point, in our DFT code, 3 runs (177 atoms): 22 to 24 s each on one H200.", "the whole cell's rough r²SCAN force constants, by finite differences, in our DFT code, 4 runs (177 atoms): 207 to 213 s each on one H200."]}